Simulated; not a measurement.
{"reaction": "MoHCp(CO)2 + CH3OH → MoH2(CH3O)Cp(CO)2", "what": "Oxidative addition in the gas: the metal inserts into the O–H bond of CH3OH.", "abbreviations": {"Cp": "cyclopentadienyl, C5H5"}, "about": "One reaction of two uncharged molecules in the gas. The first is a precursor for atomic layer or chemical vapour deposition, a fragment of one or the product of its earlier exchanges, and the other a co-reactant, etchant, by-product or radical that it may meet. Such reactions run where doses overlap, and are only analogues of those on a surface. The reaction was listed by rule, so the same pair may react faster in another way, and its molecules may never have been made. Each is taken as a monomer, though some, such as BH3 and many of Al's, dimerise. Formulas show which atoms are joined, and no multiple bonds.", "method": {"program": "PySCF 2.15.1, in Gaussian basis sets with density fitting. Elements beyond Kr have scalar-relativistic core potentials, and lighter ones no relativity.", "search": "The learned potential OrbMol-v2 searched each molecule's shapes, conformers and spins. It sought the path from random guesses with the bonds half made, and by drawing the free molecules together, and followed each saddle down on both sides. Isomers of one complex are taken to interconvert freely.", "structures": "The lowest few forms of each molecule and the lowest path's saddles were relaxed in ωB97X-D3(BJ), in def2-TZVP with def2-SVP on C and H. So were that path's intermediates, and the reactants' complex and the deepest one where the potential binds them by over 34 kJ/mol, in one whole spin. That functional also gave the harmonic vibrations (by finite differences), the dipoles, the Mayer bond orders and the Hirshfeld charges, whose free atoms are spherical, spin-restricted Hartree–Fock ones.", "energies": "Single points on those structures in def2-TZVPD, with no counterpoise correction. ωB97M-V is the main method, and each molecule has the spin that is lowest in it. Open shells are unrestricted, and so is a singlet saddle, pair's complex or molecule with a partly filled d shell, where ωB97X-D3(BJ) finds that lower. Those states were tested for stability only in that functional, from which the others start. The d⁰ molecules of Cr, Ru and Os were tested too, unless a doubt says otherwise, but are taken as open shells only where all four functionals prefer that by 8 kJ/mol or more, since exact exchange favours it. Other singlet molecules are restricted and untested. r²SCAN has no exact exchange, and usually puts barriers too low. Spin–orbit coupling is left out, but for the levels of free O, OH and halogen atoms, which are from separate first-order PBE0 runs in our DFT code.", "thermal_terms": "Ideal gases at 1 bar, of rigid rotors with unscaled harmonic vibrations, each in one conformer. The entropy of modes under about 100 cm⁻¹ is damped by Grimme's formula. All the methods share these terms.", "rates": "Transition-state theory from the free reactants over each saddle, with Eckart's tunnelling. That is in series with their meeting, as hard spheres 5 Å across, and with the products' parting, by detailed balance with such a meeting (or for a single product, with its falling apart at kT/h). They're forward rates, in the limit of high pressure, with any complex in a steady state. An error of 10 kJ/mol changes one eightfold at 300 °C. The shared entropies' error can be tenfold too, and isn't in the spread."}, "known_errors": ["Against measurements on small molecules, ωB97M-V missed three of our five marks. Its reaction enthalpies are off by 7 kJ/mol on average (8%) in 27 cases with no transition metal, which passed, and by 20 (24%) in 14 with one, which missed. Its 16 rates of abstraction are off threefold on average, which passed. Its 12 other rates are off twentyfold, and their changes between like cases by 106%, which missed. The worst are its only two of transition metals: Ti(NMe2)4 with NH3 is ten million times too slow, for no known reason, and Fe(CO)4 with H2, which changes spin, 20,000 times too fast. Its 20 activation energies are off by 7 kJ/mol (42%), which missed. In that order CCSD(T), which lacks that Ti case, is off by 6%, 16%, elevenfold, eightfold and 21%. Four more cases have no calculated rate. Nearly all the rates are of silanes and germanes, and none is of Mo, W, Ru, Rh or Ir, nor of an exchange between centres, a silylation, an addition to an oxo or a transfer of O.", "In 47 random cases with a rate, most of them small, a separate search from other random starts gave one over ten times higher in 1 (2%), by 300,000 times, and over ten times lower in 2.", "DFT refines only the potential's lowest saddle for a stage, unless that fails. "], "molecules": {"MoHCp(CO)2": {"spin": "singlet", "other_spins_over_it_kJ_mol": {"triplet": {"ωB97M-V": 9.6, "PW6B95-D3(BJ)": 25.3, "PBE0-D3(BJ)": 18.6, "r²SCAN-D4": 17.5}}, "charges_e": ["Mo +0.36"], "dipole_D": 3.51, "symmetry_number": 1}, "CH3OH": {"spin": "singlet", "reacting_bonds": ["O–H 0.96 Å, order 0.98"], "charges_e": ["O -0.26"], "dipole_D": 1.78, "symmetry_number": 1}, "MoH2(CH3O)Cp(CO)2": {"spin": "singlet", "reacting_bonds": ["Mo–O 2.03 Å, order 0.79", "Mo–H 1.70 Å, order 0.74"], "charges_e": ["Mo +0.41"], "dipole_D": 3.5, "symmetry_number": 1}}, "the_parted_bond_in_the_product": "O–H 2.41 Å, order 0.00", "reaction_enthalpy_at_298_K_kJ_mol": {"ωB97M-V": -49.4, "PW6B95-D3(BJ)": -39.9, "PBE0-D3(BJ)": -41.1, "r²SCAN-D4": -59.5, "range": "19.6 kJ/mol, 41% of their mean size", "signs": "agree"}, "of_which_zero_point_kJ_mol": -2.7, "reaction_entropy_at_298_K_J_mol_K": -171.2, "ωB97M-V_reaction_free_energy_at_1_bar_kJ_mol": {"100 °C": 14.8, "200 °C": 32.1, "300 °C": 49.3, "400 °C": 66.3}, "paths": [{"whole_spin": "singlet", "tries": 264, "path": "The lowest found. A lower one may exist.", "stages": [{"saddle_between": "the reactants' complex and the product, by descents on the potential, whose saddle is like this one", "imaginary_mode_cm-1": "1134i", "enthalpy_over_the_free_reactants_at_298_K_kJ_mol": {"ωB97M-V": 16.1, "PW6B95-D3(BJ)": 17.0, "PBE0-D3(BJ)": 8.3, "r²SCAN-D4": -10.9, "range": "27.9 kJ/mol, 213% of their mean size", "signs": "differ"}, "of_which_zero_point_kJ_mol": -6.1, "entropy_at_298_K_J_mol_K": -172.3, "parting": ["O–H 1.48 Å, order 0.23"], "forming": ["Mo–O 2.16 Å, order 0.55", "Mo–H 1.69 Å, order 0.56"], "other_bonds_between_the_two": ["C–H 1.82 Å, order 0.14"], "charge_on_the_first_reactants_atoms_e": 0.18, "structure_Å": "Mo 0.00 0.00 0.00; C 1.37 0.25 -1.85; H 1.06 0.83 -2.72; C 2.12 0.75 -0.74; H 2.47 1.77 -0.61; C 2.33 -0.33 0.15; H 2.81 -0.27 1.13; C 1.73 -1.50 -0.40; H 1.74 -2.49 0.05; C 1.13 -1.14 -1.64; H 0.62 -1.81 -2.33; C -1.61 -1.06 -0.16; O -2.53 -1.74 -0.34; C -0.97 1.70 0.52; O -1.53 2.67 0.76; H -0.96 0.73 -1.19; C -0.84 0.06 3.04; H -1.02 1.15 3.14; H -1.80 -0.41 2.75; H -0.56 -0.32 4.04; O 0.20 -0.22 2.14; H -0.37 -1.17 1.16"}], "lowest_complexes_found": [{"what": "the reactants' complex", "enthalpy_over_the_free_reactants_at_298_K_kJ_mol": {"ωB97M-V": -94.8, "PW6B95-D3(BJ)": -88.1, "PBE0-D3(BJ)": -91.2, "r²SCAN-D4": -97.8, "range": "9.7 kJ/mol, 10% of their mean size", "signs": "agree"}, "entropy_at_298_K_J_mol_K": -163.5, "parting": ["O–H 0.96 Å, order 0.94"], "forming": ["Mo–O 2.28 Å, order 0.27", "Mo–H 2.65 Å, order 0.03"], "charge_on_the_first_reactants_atoms_e": -0.19}]}], "rates": {"°C": [100, 200, 300, 400], "log10_rate_constant_cm3_per_molecule_and_s": {"ωB97M-V": [-17.4, -16.8, -16.4, -16.1], "PW6B95-D3(BJ)": [-17.5, -16.9, -16.5, -16.2], "PBE0-D3(BJ)": [-16.3, -16.0, -15.7, -15.5], "r²SCAN-D4": [-13.9, -14.1, -14.1, -14.2], "range": [3.6, 2.8, 2.4, 2.0]}, "ωB97M-V_log10_chance_per_collision": [-8.0, -7.5, -7.2, -6.9], "ωB97M-V_limited_at_300_°C_by": "a saddle", "ωB97M-V_tunnelling_factor_at_the_highest_saddle": [2.2, 1.7, 1.4, 1.3]}, "doubts": ["A single product has to lose its energy in collisions, so at a reactor's low pressure the rate can be far lower, or the product may fall apart in another way.", "Some of these results are doubtful; see the notes after them."], "notes_on_the_results": {"doubts": ["In ωB97X-D3(BJ) MoH2(CH3O)Cp(CO)2 has a singlet form at least 17 kJ/mol lower, in which a new H–H bond has formed, so it may not last."]}, "run_times": ["search over shapes, conformers and spins, with the learned potential OrbMol-v2, 3 runs (6 to 22 atoms): 12 to 188 s each on 4 vCPUs (AMD EPYC).", "ωB97X-D3(BJ) relaxations and vibrations, and single points in four functionals, in PySCF (16 atoms): 6,035 s on 8 vCPUs (AMD EPYC).", "ωB97X-D3(BJ) relaxations and vibrations, and single points in four functionals, in PySCF (6 atoms): 31 s on 4 vCPUs (AMD EPYC).", "ωB97X-D3(BJ) relaxations and vibrations, and single points in four functionals, in PySCF (22 atoms): 3,090 s on 16 vCPUs (AMD EPYC).", "search for a reaction's path, with the learned potential OrbMol-v2, 3 runs (22 atoms): 605 to 906 s each on 16 vCPUs (AMD EPYC).", "ωB97X-D3(BJ) saddle search and vibrations, and single points in four functionals, in PySCF (22 atoms): 1,174 s on 16 vCPUs (AMD EPYC).", "ωB97X-D3(BJ) relaxation of a complex, its vibrations, and single points in four functionals, in PySCF (22 atoms): 1,662 s on 16 vCPUs (AMD EPYC)."]}